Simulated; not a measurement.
{"subject": "a clean grain boundary", "material": "NiSi (MnP type)", "boundary": "(301) twin boundary", "method": "Plane-wave PAW DFT in our DFT code, at 0 K, without vibrations or spin–orbit coupling. The cell is a periodic bicrystal of 144 atoms, with two equivalent boundaries about 15 Å apart. r²SCAN relaxed its atoms (to 0.01 eV/Å, from a shaken start in place of the program's test for saddles) and its third vector, with the other two held at r²SCAN's bulk lattice. The boundary's energy is the bicrystal's excess over the perfect crystal, on the same k-points in the plane. The work of separation is the energy to part one boundary into two faces in 2 times its repeat, so it has no plastic work and no larger reconstruction. The faces are as the cut leaves them, and may keep part of the boundary. They may also be rough, or rebuild within that repeat as they relax. r²SCAN relaxed the faces on a coarser mesh, and their energy is on one as fine as the bicrystal's. Wherever its k-points in the plane aren't the bicrystal's, the work counts from a further single point of the bicrystal on them. The values in PBEsol and RPBE are single points on r²SCAN's structures, scaled evenly to each method's own bulk volume. The bicrystal's mesh has 56 k-points, a Gaussian smearing of 0.15 eV is extrapolated to none, and the smooth cutoff's middle is 480 eV in r²SCAN, 450 eV in PBEsol and 450 eV in RPBE. The search for lower electronic states was on for these energies.", "search": "Potentials only proposed the structures. 3,220 trials, many with annealing, varied the grains' slide and the boundary's number of atoms, in one coincidence cell alone, at the crystal's own composition. Most ran on the learned potential NEP89, and the learned potential PET-MAD ranked the best. The first two searches, which were independent, ended on the same energy. r²SCAN relaxed 4 candidates, and this is the lowest that ended soundly, or the simplest within 0.003 J/m² plus 0.7% of it. The cut is the weaker in r²SCAN of the two weakest that the potential found in 868 trials, in the boundary's own repeat and a larger one. It tried flat and wavy cuts, and others from annealing which side each atom goes to, on a fitted count of broken bonds.", "lab_check": "Our energies of conducting compounds' boundaries have no lab check, as we found no usable measurement.", "our_tests": "These are of samples from all our crystals. Of 62 boundaries searched again, about three times as long and from other seeds, 4 fell by 3 to 5% in energy and no other by over 1%. In 30, grains 1.7 times as thick changed the energy by 1.3% on average (at most 6.5%), and the excess volume by 0.03 Å (10% of its mean). Relaxing 13 again, with no symmetry and the program's own tolerances and test for saddles, left 12 within 0.5%, while one grain of the other transformed. On six, VASP's r²SCAN was within 3% of our DFT code's in the work of separation, and in the energy within 4%, or 0.003 J/m² for a twin of 0.02.", "doubts": ["Its work of separation is an upper bound, as a larger repeat or a further search may find a weaker cut."], "geometry": {"relation": "The upper grain is the lower one turned by 180° about the boundary's normal.", "disorientation_deg": 34, "lower_grain's_directions": {"x": "[010]", "y": "[-103]"}, "r²SCAN_lattice_constants_A": [5.111, 3.345, 5.569], "space_group": "Pnma", "in_series": ["twins by 180° about the boundary's normal"]}, "boundary_energy_J_m2": {"r²SCAN": 0.71, "PBEsol": 0.727, "RPBE": 0.631}, "work_of_separation_J_m2": {"r²SCAN": 3.73, "PBEsol": 4.0, "RPBE": 3.0}, "agreement": "The methods agree on the sign of the boundary's energy, and span 14% of r²SCAN's value. The methods agree on the sign of the work of separation, and span 27% of r²SCAN's value.", "r²SCAN_plain_faces": {"about": "r²SCAN relaxed the perfect crystal's slab, 14 Å thick or more and in its smallest repeat, at the flat cut on this plane that the potential found weakest. Where the grains' planes differ, it's the mean of their two slabs. The work to those faces is the work of that cleaving less the boundary's energy.", "work_of_cleaving_the_perfect_crystal_J_m2": 4.68, "work_of_separation_to_those_faces_J_m2": 3.97}, "r²SCAN_form": {"about": "A bond joins unlike atoms within 2.94 Å, so any between like atoms go uncounted. An atom is disturbed if its nearest shells, of twelve or more atoms, lie, as a root mean square, over a tenth of the shortest bond from their places in either grain. A hole's radius is the distance from its middle to the nearest nucleus. Counts are for one boundary.", "excess_volume_A3_per_A2": 0.18, "repeat_in_coincidence_cells": 1, "repeat's_area_A2": 58.4, "the_boundary's_plane_is": "no mirror or glide plane", "disturbed_atoms_per_nm2": 30.8, "net_bonds_missing_per_nm2": 0.0, "bonds_cut_in_separation_per_nm2": 32.5, "shortest_distances_A": {"bicrystal": {"Ni–Ni": 2.45, "Ni–Si": 2.17, "Si–Si": 2.34}, "bulk": {"Ni–Ni": 2.64, "Ni–Si": 2.26, "Si–Si": 2.65}}, "roomiest_hole's_radius_A": {"bicrystal": 2.23, "bulk": 1.93}}, "r²SCAN_sites": {"about": "The 12 most disturbed of the boundary's unlike sites, and then the bulk's.", "columns": ["element", "height_over_the_boundary_A", "in_each_repeat", "bonds", "shortest_bond_A", "mean_bond_A", "voronoi_volume_A3", "bader_charge_e"], "rows": [["Si", -0.44, 1, 6, 2.24, 2.42, 13.4, 0.53], ["Ni", 0.97, 1, 5, 2.27, 2.28, 11.6, -0.53], ["Si", 1.05, 1, 4, 2.25, 2.26, 12.6, 0.5], ["Ni", -2.35, 1, 5, 2.24, 2.28, 13.0, -0.5], ["Si", 0.96, 1, 5, 2.33, 2.33, 12.6, 0.49], ["Ni", 0.92, 1, 5, 2.17, 2.26, 11.1, -0.84], ["Ni", 0.97, 1, 7, 2.34, 2.41, 11.7, -0.51], ["Si", -0.89, 1, 6, 2.24, 2.46, 13.6, 0.39], ["Si", 0.98, 1, 8, 2.32, 2.46, 12.7, 0.45], ["Si", -2.43, 1, 6, 2.25, 2.33, 12.4, 0.46], ["Si", 0.97, 1, 7, 2.28, 2.35, 12.6, 0.49], ["Ni", -1.04, 1, 7, 2.22, 2.52, 12.5, -0.28], ["Ni", "bulk", null, 6, 2.26, 2.34, 11.5, -0.53], ["Si", "bulk", null, 6, 2.26, 2.34, 12.3, 0.53]]}, "r²SCAN_other_forms": [{"repeat_in_coincidence_cells": 1, "boundary_energy_J_m2": 0.758, "excess_volume_A3_per_A2": 0.16}, {"repeat_in_coincidence_cells": 1, "boundary_energy_J_m2": 0.814, "excess_volume_A3_per_A2": 0.1}], "r²SCAN_structure": {"about": "The relaxed bicrystal, in Cartesian Å. One boundary lies at z = 14.84, and the other at about 0.", "cell": [[3.345, 0.0, 0.0], [0.0, 17.471, 0.0], [0.0, 0.0, 29.683]], "atoms": ["Ni 2.51 10.09 0.92", "Si 2.51 5.61 0.96", "Ni 2.51 3.27 0.97", "Ni 0.84 1.20 0.97", "Si 0.84 16.36 0.97", "Si 0.84 8.49 0.98", "Si 2.51 13.49 1.05", "Ni 0.84 12.04 1.46", "Ni 0.84 6.56 2.28", "Ni 2.51 15.37 2.34", "Si 0.84 4.14 2.45", "Si 2.51 1.38 2.50", "Si 2.51 10.99 2.90", "Ni 2.51 8.61 2.94", "Si 0.84 13.86 2.96", "Ni 0.84 17.30 3.07", "Ni 2.51 3.18 3.93", "Si 2.51 6.64 4.01", "Ni 0.84 11.91 4.14", "Si 0.84 9.51 4.24", "Si 2.51 16.29 4.42", "Si 0.84 1.71 4.50", "Ni 0.84 5.14 4.54", "Ni 2.51 13.94 4.64", "Ni 2.51 8.49 5.57", "Ni 0.84 17.24 5.68", "Si 2.51 12.00 5.81", "Si 0.84 14.88 5.91", "Si 2.51 4.14 5.97", "Si 0.84 6.97 6.06", "Ni 2.51 1.78 6.22", "Ni 0.84 10.49 6.31", "Ni 0.84 5.06 7.25", "Ni 2.51 13.83 7.28", "Si 2.51 17.32 7.40", "Si 0.84 2.71 7.47", "Si 2.51 9.46 7.64", "Ni 2.51 7.09 7.79", "Si 0.84 12.34 7.81", "Ni 0.84 15.83 7.95", "Ni 2.51 1.69 8.87", "Si 2.51 5.15 8.95", "Ni 0.84 10.39 8.96", "Si 0.84 8.05 9.08", "Si 2.51 14.79 9.32", "Si 0.84 0.20 9.43", "Ni 2.51 12.43 9.51", "Ni 0.84 3.67 9.52", "Ni 2.51 7.01 10.38", "Ni 0.84 15.72 10.58", "Si 2.51 10.52 10.69", "Si 0.84 13.35 10.81", "Si 2.51 2.66 10.93", "Si 0.84 5.51 10.96", "Ni 2.51 0.28 11.14", "Ni 0.84 9.00 11.17", "Ni 0.84 3.59 12.20", "Ni 2.51 12.33 12.23", "Si 2.51 15.79 12.29", "Si 0.84 1.27 12.41", "Si 2.51 7.99 12.41", "Ni 2.51 5.59 12.50", "Si 0.84 10.82 12.76", "Ni 0.84 14.31 12.85", "Ni 2.51 0.21 13.72", "Ni 0.84 8.86 13.81", "Si 2.51 3.89 13.95", "Si 0.84 16.11 14.28", "Si 2.51 13.33 14.32", "Si 2.51 6.77 14.40", "Ni 2.51 10.91 14.49", "Ni 0.84 2.22 14.49", "Ni 0.84 7.38 15.77", "Si 0.84 11.86 15.80", "Ni 0.84 14.20 15.81", "Ni 2.51 16.27 15.81", "Si 2.51 1.12 15.81", "Si 2.51 8.98 15.82", "Si 0.84 3.98 15.89", "Ni 2.51 5.43 16.30", "Ni 2.51 10.91 17.12", "Ni 0.84 2.10 17.18", "Si 2.51 13.33 17.29", "Si 0.84 16.09 17.35", "Si 0.84 6.49 17.74", "Ni 0.84 8.86 17.78", "Si 2.51 3.61 17.81", "Ni 2.51 0.17 17.91", "Ni 0.84 14.29 18.77", "Si 0.84 10.83 18.85", "Ni 2.51 5.56 18.98", "Si 2.51 7.96 19.08", "Si 0.84 1.18 19.26", "Si 2.51 15.76 19.34", "Ni 2.51 12.33 19.38", "Ni 0.84 3.53 19.48", "Ni 0.84 8.98 20.41", "Ni 2.51 0.23 20.52", "Si 0.84 5.48 20.65", "Si 2.51 2.59 20.75", "Si 0.84 13.33 20.81", "Si 2.51 10.50 20.91", "Ni 0.84 15.69 21.06", "Ni 2.51 6.98 21.15", "Ni 2.51 12.41 22.09", "Ni 0.84 3.64 22.12", "Si 0.84 0.15 22.24", "Si 2.51 14.76 22.31", "Si 0.84 8.02 22.48", "Ni 0.84 10.38 22.63", "Si 2.51 5.13 22.65", "Ni 2.51 1.64 22.80", "Ni 0.84 15.78 23.71", "Si 0.84 12.33 23.79", "Ni 2.51 7.08 23.80", "Si 2.51 9.42 23.92", "Si 0.84 2.68 24.16", "Si 2.51 17.27 24.28", "Ni 0.84 5.04 24.35", "Ni 2.51 13.80 24.36", "Ni 0.84 10.47 25.22", "Ni 2.51 1.75 25.42", "Si 0.84 6.95 25.53", "Si 2.51 4.12 25.65", "Si 0.84 14.81 25.77", "Si 2.51 11.96 25.80", "Ni 0.84 17.19 25.98", "Ni 2.51 8.47 26.01", "Ni 2.51 13.88 27.04", "Ni 0.84 5.14 27.07", "Si 0.84 1.68 27.13", "Si 2.51 16.20 27.25", "Si 0.84 9.49 27.25", "Ni 0.84 11.88 27.34", "Si 2.51 6.65 27.61", "Ni 2.51 3.16 27.69", "Ni 0.84 17.26 28.57", "Ni 2.51 8.61 28.65", "Si 0.84 13.58 28.79", "Si 2.51 1.36 29.12", "Si 0.84 4.14 29.16", "Si 0.84 10.70 29.24", "Ni 0.84 6.57 29.33", "Ni 2.51 15.25 29.33"]}, "run_times": ["search for the boundary's low forms, on the learned potential NEP89 (in LAMMPS) and the learned potential PET-MAD, 2 runs: 1,445 to 1,464 s each on 16 vCPUs (AMD EPYC).", "r²SCAN relaxation of the bulk, in our DFT code (8 atoms): 140 s on 16 vCPUs (AMD EPYC).", "r²SCAN relaxation of one form of the boundary, with single points of it and of the perfect crystal, in our DFT code, 4 runs (144 to 148 atoms): 186 to 257 s each on 32 vCPUs (AMD EPYC).", "r²SCAN single points of the bicrystal and the perfect crystal, in our DFT code, 3 runs (144 atoms): 1,035 to 1,556 s each on 32 vCPUs (AMD EPYC).", "search for the weakest cut, on the learned potential PET-MAD, 2 runs (144 to 288 atoms): 120 to 333 s each on 16 vCPUs (AMD EPYC, Intel Xeon).", "r²SCAN relaxation and single point of the cleaved cell, in our DFT code, 2 runs (144 atoms): 1,217 to 1,305 s each on 32 vCPUs (AMD EPYC).", "search for the weakest cut, by annealing on broken bonds and then on the learned potential PET-MAD, 2 runs (144 to 288 atoms): 342 to 1,786 s each on 16 vCPUs (AMD EPYC).", "r²SCAN relaxation and single point of the cleaved cell, in our DFT code, 3 runs (72 to 288 atoms): 45 to 201 s each on one H100.", "r²SCAN single point of the bicrystal, on the k-points of its wider cleaved cell, in our DFT code (144 atoms): 67 s on one H100.", "PBEsol relaxation of the bulk, in our DFT code (8 atoms): 64 s on 16 vCPUs (AMD EPYC).", "PBEsol single points of the bicrystal and the perfect crystal, in our DFT code (144 atoms): 707 s on 32 vCPUs (AMD EPYC).", "PBEsol single point of the cleaved cell, in our DFT code (288 atoms): 69 s on one H100.", "PBEsol single point of the bicrystal, on the k-points of its wider cleaved cell, in our DFT code (144 atoms): 41 s on one H100.", "RPBE relaxation of the bulk, in our DFT code (8 atoms): 64 s on 16 vCPUs (AMD EPYC).", "RPBE single points of the bicrystal and the perfect crystal, in our DFT code (144 atoms): 569 s on 32 vCPUs (AMD EPYC).", "RPBE single point of the cleaved cell, in our DFT code (288 atoms): 60 s on one H100.", "RPBE single point of the bicrystal, on the k-points of its wider cleaved cell, in our DFT code (144 atoms): 39 s on one H100.", "search for the perfect crystal's weakest flat cut, on the learned potential PET-MAD (72 atoms): 43 s on 8 vCPUs (AMD EPYC)."]}